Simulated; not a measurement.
{"formula": "RaAl4S7", "space_group": "Pmn2_1", "property": "lattice thermal conductivity", "of": {"temperature_K": 300}, "method": {"name": "the phonons' Boltzmann equation with three-phonon, four-phonon and isotope scattering, and wave-like tunnelling between branches, on forces from r²SCAN", "program": "The DFT code, phono3py 4.13 and FourPhonon 1.3, with our own scripts for the force constants", "known_error": "In our test of r²SCAN near 300 K on 44 crystals that are bonded in three dimensions, it lay typically 13% above single crystals' measured values and 50% above polycrystals', and one in ten was off by a factor of 2."}, "notes": ["The crystal is taken as perfectly ordered, and any mixing of its elements on one kind of site, as in a solid solution, would usually lower the conductivity, and greatly if their masses differ widely.", "The conductivity is a mean over directions, for the perfect lattice as it is at 0 K, whether or not that survives to this temperature.", "The force constants were fitted to the forces in 70 randomly displaced supercells, with Born charges found by perturbation theory with r²SCAN.", "The strongest bonds set the cubic forces' share, which says little of a loosely held atom.", "The carriers' medians are weighted by the heat that each mode carries, and that of the free path needn't be the product of the other two. These medians follow whichever modes still carry the heat, so more scattering can raise them.", "Branches are counted from the lowest at each wavevector.", "The phonons' mesh has 243 wavevectors, and a listed mode's share of the heat is that of all its equivalent wavevectors together. The modes nearest Γ also stand for the longer waves that the mesh misses, so their shares, and those of the lowest frequencies, depend on the mesh.", "Tunnelling between branches is in the conductivity, and is left out of the shares of the heat and of the medians.", "Ra is taken as one isotope, and the defects that radioactive decay leaves in a real crystal, which lower its conductivity, are left out.", "Wavevectors q are in the reciprocal axes of the conventional cell.", "The vibrations are calculated without spin–orbit coupling, which can shift them with such heavy atoms.", "The remaining notes are on the crystal's structure and ground state.", "Nearly all the compounds of Ra from which the hull is built are copies of like elements' compounds, so a missing competing phase is likelier than usual.", "The gap in r²SCAN is typically 20 to 30% too narrow, by our tests."], "structure": {"cell": {"a": 14.97, "b": 6.284, "c": 5.969}, "sites": [["Ra", "2a", 0, 0.1708, 0], ["Al", "4b", 0.1197, 0.6725, 0.4051], ["Al", "4b", 0.2481, 0.1855, 0.4227], ["S", "2a", 0, 0.8525, 0.5201], ["S", "4b", 0.1181, 0.3313, 0.5098], ["S", "4b", 0.1202, 0.6934, 0.03], ["S", "4b", 0.2477, 0.8356, 0.5358]], "relaxed_in": "r²SCAN", "starting_structure": "a guess, made by putting other elements into another crystal's structure, with its cell estimated from like compounds, by learned potentials and a fit to DFT's volumes"}, "values": {"conductivity_W_per_m_K": 1.5, "conductivity_by_axis_W_per_m_K": {"a": 1.0, "b": 1.4, "c": 1.9}, "isotopically_pure_conductivity_W_per_m_K": 1.5, "conductivity_in_100_nm_grains_W_per_m_K": 1.2, "conductivity_by_axis_within_one_100_nm_grain_W_per_m_K": {"a": 0.81, "b": 1.1, "c": 1.6}, "frequency_below_which_heat_is_carried_in_100_nm_grains_cm-1": {"50%": 115, "90%": 348}, "percent_of_heat_by_the_lowest_three_branches_in_100_nm_grains": 27, "lattice_thermal_diffusivity_mm2_per_s": 0.96, "isochoric_heat_capacity_MJ_per_m3_K": 1.51, "heat_carriers": {"median_free_path_nm": 4.3, "median_speed_km_per_s": 1.7, "median_lifetime_ps": 3.0, "percent_of_heat_capacity_that_carries_half_the_heat": 3.1}, "frequency_below_which_heat_is_carried_cm-1": {"50%": 75, "90%": 311}, "percent_of_heat_by_frequency_cm-1": {"0 to 50": 45, "50 to 100": 12, "100 to 150": 10, "150 to 200": 12, "200 to 250": 6, "250 to 300": 3, "300 to 350": 4, "350 to 400": 1, "400 to 450": 2, "over 450": 4}, "percent_of_heat_by_branch": {"1": 17, "2": 15, "3": 9, "4": 1, "5": 2, "6": 0, "7 to 72": 55}, "modes_that_carry_the_most_heat": [{"branch": 1, "at": "q = (0, 0, 1/9)", "equivalent_wavevectors": 2, "frequency_cm-1": 15, "speed_km_per_s": 2.3, "lifetime_ps": 91, "percent_of_heat": 4.0}, {"branch": 2, "at": "q = (0, 1/9, 0)", "equivalent_wavevectors": 2, "frequency_cm-1": 15, "speed_km_per_s": 2.4, "lifetime_ps": 79, "percent_of_heat": 3.5}, {"branch": 3, "at": "q = (0, 1/9, 0)", "equivalent_wavevectors": 2, "frequency_cm-1": 26, "speed_km_per_s": 3.8, "lifetime_ps": 30, "percent_of_heat": 3.5}, {"branch": 3, "at": "q = (0, 0, 1/9)", "equivalent_wavevectors": 2, "frequency_cm-1": 28, "speed_km_per_s": 3.9, "lifetime_ps": 22, "percent_of_heat": 2.8}, {"branch": 2, "at": "q = (0, 0, 1/9)", "equivalent_wavevectors": 2, "frequency_cm-1": 15, "speed_km_per_s": 2.3, "lifetime_ps": 62, "percent_of_heat": 2.8}, {"branch": 2, "at": "q = (1/3, 0, 0)", "equivalent_wavevectors": 2, "frequency_cm-1": 19, "speed_km_per_s": 2.3, "lifetime_ps": 47, "percent_of_heat": 2.8}, {"branch": 1, "at": "q = (1/3, 1/9, 0)", "equivalent_wavevectors": 4, "frequency_cm-1": 21, "speed_km_per_s": 2.0, "lifetime_ps": 41, "percent_of_heat": 2.8}, {"branch": 1, "at": "q = (1/3, 0, 0)", "equivalent_wavevectors": 2, "frequency_cm-1": 18, "speed_km_per_s": 2.2, "lifetime_ps": 38, "percent_of_heat": 2.1}], "heat_capacity_weighted_anharmonic_linewidth_percent_of_frequency": 1.8, "cubic_forces_at_classical_thermal_displacements_percent_of_harmonic": 17, "four_phonon_percent_of_heat_carrying_phonons_scattering": 13, "tunnelling_percent_of_conductivity": 15}, "ground_state": {"method": "r²SCAN", "program": "dft", "energy_above_hull_meV_per_atom": 0, "magnetic_order": "none"}, "notes_on_the_results": {"notes": ["The conductivity would be 14% higher without four-phonon scattering, and unchanged in the relaxation-time approximation.", "Our own correction for the longest sound waves, which phono3py's mesh samples poorly, gives 12% of the conductivity.", "The grains' walls are taken to scatter every phonon. The conductivity in grains includes 0.22 W/(m K) of tunnelling, which was calculated again with the walls' scattering added to the modes' widths. The values by axis within one grain include tunnelling.", "Tunnelling isn't calculated again for the mean values without four-phonon scattering and with one isotope of each element, but is held at 0.22 W/(m K).", "By the fitted force constants, the lowest optical mode at Γ is 36 cm⁻¹, moving the atoms mostly along c, with 97% of its kinetic energy on Ra; and the lowest mode of the waves that double the cell, at q = (1/2, 0, 0), is 25 cm⁻¹, moving the atoms mostly along b, with 60% of its kinetic energy on Ra, 27% on S and 13% on Al. Under 40 cm⁻¹ the fit can be off by tens of cm⁻¹, and can hide a weak instability. A mode can be low because its atoms are heavy, so these shares needn't show which atom is held most loosely.", "A separate calculation of its harmonic spectrum, by frozen waves, found no imaginary mode at its own wavevectors."]}, "run_times": {"this_property": ["Drawing of randomly displaced supercells: 2 s on 4 vCPUs (Intel Xeon).", "r²SCAN single point, 74 runs: from 23 s (72 atoms, 3 k-points) to 4.1 min (120 atoms, 8 k-points) on 16 vCPUs, summing to 87 min.", "r²SCAN DFPT permittivity and Born charges with their ground state (24 atoms, 18 k-points, 4×4×4 k-mesh for the field's response in a reduced basis): 6.5 min on 16 vCPUs (Intel Xeon).", "phono3py and FourPhonon, phonon Boltzmann transport with three-phonon scattering and randomly sampled four-phonon processes, after a fit of force constants to given forces (24 atoms, 243 three-phonon q-points): 6.9 min on 16 vCPUs (AMD EPYC).", "Together these used 27 vCPU-hours."]}}